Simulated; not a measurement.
{"formula": "Fr3AlH6", "space_group": "Fm-3m", "property": "effective masses", "method": {"name": "r²SCAN without spin–orbit coupling or phonons, as the bare bands' conductivity masses, averaged over each edge's carriers at 300 K", "program": "The DFT code and BoltzTraP2 26.3.1", "known_error": "In our tests against HSE06 with spin–orbit coupling, r²SCAN's mean masses were 8% off for the electrons of 12 semiconductors and 13% off for the holes of nine, which were mostly too light."}, "notes": ["The distance to the next band is the least at one k-point, among the states within 0.1 eV of the edge.", "Spin–orbit coupling on its heavy atoms can change the masses markedly.", "Coordinates of k are in the reciprocal axes of the conventional cell.", "The remaining notes are on the crystal's structure and ground state.", "Nearly all the compounds of Fr from which the hull is built are copies of like elements' compounds, so a missing competing phase is likelier than usual.", "The gap in r²SCAN is typically 20 to 30% too narrow, by our tests."], "caution": "Some of these results are doubtful; see the notes after them.", "values": {"electron_mass_mₑ": 0.4, "electron_density_of_states_mass_mₑ": 0.93, "effective_density_of_conduction_states_at_300_K_per_cm3": 2.3e+19, "conduction_bottom_at": "X", "distance_to_the_next_conduction_band_eV": 1.35, "hole_mass_mₑ": 1.1, "hole_density_of_states_mass_mₑ": 8.8, "effective_density_of_valence_states_at_300_K_per_cm3": 6.5e+20, "valence_top_at": "near k = (0.53, 0.53, 0)", "distance_to_the_next_valence_band_eV": 0.0}, "structure": {"cell": {"a": 9.382}, "sites": [["Fr", "4a", 0, 0, 0], ["Fr", "8c", 0.25, 0.25, 0.25], ["Al", "4b", 0.5, 0.5, 0.5], ["H", "24e", 0.3106, 0, 0]], "relaxed_in": "r²SCAN", "starting_structure": "a guess, made by putting other elements into another crystal's structure, with its cell estimated from like compounds, by learned potentials and a fit to DFT's volumes"}, "ground_state": {"method": "r²SCAN", "program": "dft", "energy_above_hull_meV_per_atom": 11, "magnetic_order": "none"}, "notes_on_the_results": {"notes": ["HSE06 puts the conduction bottom at Γ, so the electrons' masses may differ from these.", "The remaining notes are on the crystal's structure and ground state.", "The crystal's relaxation began in space group Immm with 10 atoms in the primitive cell, and ended within 0.03 Å of the higher symmetry of space group Fm-3m."]}, "run_times": {"this_property": ["r²SCAN single point with band energies, 2 runs (10 atoms, 48 k-points): 7 s (bands at 1 k-point) and 12 s (bands at 58 k-points) on 4 vCPUs (Intel Xeon).", "r²SCAN single point with band energies, 5 runs (10 atoms, 48 k-points): from 6 s (bands at 320 k-points) to 15 s (bands at 255 k-points) on 16 vCPUs, summing to 52 s.", "BoltzTraP2, band interpolation and Boltzmann transport (10 atoms, 3 bands, 811 irreducible k-points): 24 s on 4 vCPUs (AMD EPYC).", "Together these used 17 vCPU-minutes."]}}